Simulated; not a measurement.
{"material": "P-3m1 Ge₂Sb₂Te₅(0001) on P6₃/mmc MoTe₂(0001)", "family": "junctions of semiconductors and insulators", "design": {"substrate": "MoTe2", "film": "Ge2Sb2Te5", "fit": 1}, "method": "One abrupt interface between two stoichiometric slabs in vacuum, at 0 K, with the film strained to the substrate. Indices are on the axes of each space group's standard setting. Each crystal was relaxed beforehand in r²SCAN+rVV10 in VASP. The learned potential PET-MAD ranked its faces and endings, and with D3 chose the arrangement, and but for magnetic metals and some other magnets set the film's thinning and inner displacements and each slab's far face, which DFT holds as they are. r²SCAN+rVV10 in our DFT code (PAW, 480 eV, dipole correction) relaxed up to 6 Å on each side of the interface, and the same atoms of each slab alone, for up to three pairs of endings. The values are those of the pair with the highest work of separation less the cost of its two cuts, which is the potential's less what the bare slabs gain in DFT. Band edges are those of the unstrained bulk crystals in HSE06, plus any spin–orbit shift from r²SCAN in VASP, lined up by the atoms' potentials in each slab's middle, and followed to the interface along any field there.", "check_against_measurements": {"summary": "The valence offsets were compared with published measurements on 103 pairs, whatever face was measured, and the conduction offsets on 40, many of them derived from measured gaps. They were 0.91 and 0.93 eV off (root mean square). Half of the valence offsets were within 0.38 eV, but 19 missed by over 1 eV, and the worst by 3.9 eV. Sorted afterwards, those with a face that is said to be made neutral by a partly filled plane, or with a warning of a field, did no better than predicting no change, and those with a gap of over 6 eV were about 1.2 eV off. The work and the dipole are unchecked. About a fifth of the library was added after this comparison: most of its magnets, ordered alloys and semimetals, every crystal of over 24 atoms, and those with Pr, Nd or a noble gas.", "properties": {"valence offset": {"bar": "missed, with a mean error in a change of 0.92 eV, against a bar of 0.35 and 1.76 for predicting no change", "least_change_taken_as_resolved": "0.95 eV"}, "conduction offset": {"bar": "missed, with a mean error in a change of 0.70 eV, against a bar of 0.35 and 1.42 for predicting no change", "least_change_taken_as_resolved": "0.95 eV"}}}, "warnings": ["Spin–orbit coupling may close or invert Ge₂Sb₂Te₅'s gap, which these edges don't allow for, so they may be out by a few tenths of an eV.", "Ge₂Sb₂Te₅ is a small ordered cell, which stands for a crystal whose mixed atoms are usually disordered. Its gap and band edges may differ from a random one's by a few tenths of an eV.", "Nothing tests how far the two crystals would react in time, or whether this interface could be grown. Other faces, endings or oxygen contents can give very different values."], "substrate": {"formula": "MoTe2", "space_group": "P6_3/mmc", "lattice_lengths_A": [3.546, 3.546, 14.239], "face": "(0001)", "cells_in_the_ending": 1, "outer_planes_before_relaxing": "Te, Mo at 1.8 Å", "on_the_relaxed_bare_face": "each element's outermost atom lies at a depth of 0.0 Å for Te and 1.8 Å for Mo", "hse06_gap_eV": 1.21, "r2scan_rvv10_gap_without_spin_orbit_coupling_eV": 0.9, "spin_orbit_coupling_included": true, "bare_ionisation_energy_eV": 5.14, "bare_electron_affinity_eV": 3.93}, "film": {"formula": "Ge2Sb2Te5", "space_group": "P-3m1", "lattice_lengths_A": [4.243, 4.243, 17.33], "face": "(0001)", "cells_in_the_ending": 1, "outer_planes_before_relaxing": "Te, Sb at 1.7 Å", "on_the_relaxed_bare_face": "each element's outermost atom lies at a depth of 0.0 Å for Te, 1.8 Å for Sb and 5.6 Å for Ge", "note": "The lattice lengths are the unstrained crystal's, and the bare levels the strained film's.", "hse06_gap_eV": 0.33, "r2scan_rvv10_gap_without_spin_orbit_coupling_eV": 0.37, "spin_orbit_coupling_included": true, "bare_ionisation_energy_eV": 4.48, "bare_electron_affinity_eV": 4.15}, "fit": "3 cells of Ge₂Sb₂Te₅(0001) on 4 of MoTe₂(0001), with [01-10] along [11-20], in 43.6 Å² and 102 atoms; the film is strained by −3.5% and −3.5% in the plane and +3.6% along its normal", "values": {"valence_offset_eV": 0.64, "conduction_offset_eV": -0.24, "work_of_separation_J_per_m2": 0.29, "shortest_distance_across_A": 3.83, "interface_dipole_eV": -0.02, "alignment": "straddling (type I), with the lower conduction edge in Ge₂Sb₂Te₅ and the higher valence edge in Ge₂Sb₂Te₅"}, "standard_errors": {}, "definitions": {"valence_offset_eV": "The film's valence edge less the substrate's.", "conduction_offset_eV": "The film's conduction edge less the substrate's.", "work_of_separation_J_per_m2": "The energy to part the interface into two relaxed slabs, with the film still strained.", "shortest_distance_across_A": "The shortest distance between an atom of the substrate and one of the film.", "interface_dipole_eV": "How far joining raises the film's levels against the substrate's, from where a common vacuum level puts them."}, "search": ["the learned potential PET-MAD, with D3's dispersion, relaxed 32 placings, and has a work of separation of 0.31 J/m² for this one", "MoTe₂ ends, before relaxing and in one cell of its face, in Te, Mo at 1.8 Å", "Ge₂Sb₂Te₅ ends, before relaxing and in one cell of its face, in Te, Sb at 1.7 Å"], "other_endings": [], "bonding": "shortest distance across 3.83 Å (Te–Te, the film's atom first); contacts within 1.17 times their covalent radii and 0.7 Å of both atoms' shortest: none", "structure": {"cell_A": [[7.092, 0.0, 0.0], [-3.546, 6.142, 0.0], [0.0, 0.0, 76.8]], "symbols": "Te Mo Te Te Mo Te Te Mo Te Te Mo Te Te Mo Te Te Mo Te Te Mo Te Te Mo Te Te Mo Te Te Mo Te Te Mo Te Te Mo Te Te Mo Te Te Mo Te Te Mo Te Te Mo Te Te Sb Te Ge Te Ge Te Sb Te Te Sb Te Ge Te Ge Te Sb Te Te Sb Te Ge Te Ge Te Sb Te Te Sb Te Ge Te Ge Te Sb Te Te Sb Te Ge Te Ge Te Sb Te Te Sb Te Ge Te Ge Te Sb Te", "substrate_atoms": 48, "positions_from_the_learned_potential_A": [[1.77, 1.02, 7.85], [-0.01, 2.05, 9.64], [1.77, 1.02, 11.43], [0.0, 2.05, 14.91], [1.77, 1.02, 16.7], [0.0, 2.05, 18.5], [1.77, 1.02, 22.03], [0.0, 2.05, 23.82], [1.77, 1.02, 25.62], [0.01, 2.05, 29.1], [1.79, 1.03, 30.89], [0.0, 2.04, 32.67], [-0.0, 4.09, 7.85], [-1.78, 5.12, 9.64], [-0.01, 4.09, 11.43], [-1.77, 5.12, 14.91], [0.0, 4.09, 16.7], [-1.77, 5.12, 18.5], [0.0, 4.09, 22.03], [-1.77, 5.12, 23.82], [0.0, 4.09, 25.62], [-1.76, 5.12, 29.1], [0.02, 4.09, 30.89], [-1.74, 5.12, 32.68], [5.31, 1.02, 7.85], [3.54, 2.05, 9.64], [5.31, 1.02, 11.43], [3.55, 2.05, 14.91], [5.32, 1.02, 16.7], [3.55, 2.05, 18.5], [5.32, 1.02, 22.03], [3.55, 2.05, 23.82], [5.32, 1.02, 25.62], [3.55, 2.06, 29.1], [5.32, 1.02, 30.89], [3.55, 2.07, 32.68], [3.54, 4.09, 7.85], [1.77, 5.12, 9.64], [3.54, 4.09, 11.43], [1.77, 5.12, 14.91], [3.55, 4.09, 16.7], [1.77, 5.12, 18.5], [3.55, 4.09, 22.03], [1.77, 5.12, 23.82], [3.55, 4.09, 25.62], [1.78, 5.12, 29.1], [3.56, 4.11, 30.89], [1.78, 5.12, 32.69], [2.85, 2.98, 68.95], [5.21, 2.98, 67.18], [4.03, 0.93, 65.09], [2.84, 2.98, 63.37], [5.21, 2.98, 61.6], [4.03, 0.93, 59.82], [2.85, 2.98, 58.11], [5.21, 2.98, 56.0], [4.03, 0.93, 54.23], [2.84, 2.98, 51.01], [5.21, 2.98, 49.24], [4.03, 0.93, 47.14], [2.84, 2.98, 45.42], [5.21, 2.98, 43.64], [4.03, 0.93, 41.87], [2.85, 2.98, 40.16], [5.22, 2.98, 38.07], [4.04, 0.91, 36.3], [-0.7, 5.02, 68.95], [1.67, 5.03, 67.18], [0.48, 2.98, 65.09], [-0.7, 5.02, 63.37], [1.66, 5.02, 61.6], [0.48, 2.98, 59.82], [-0.7, 5.02, 58.11], [1.67, 5.03, 56.0], [0.49, 2.98, 54.23], [-0.7, 5.02, 51.01], [1.66, 5.02, 49.24], [0.48, 2.98, 47.14], [-0.7, 5.02, 45.42], [1.66, 5.02, 43.64], [0.48, 2.98, 41.87], [-0.7, 5.03, 40.16], [1.67, 5.03, 38.08], [0.5, 3.01, 36.31], [6.39, 0.93, 68.95], [1.67, 0.93, 67.18], [4.03, 5.03, 65.09], [6.39, 0.93, 63.37], [1.66, 0.93, 61.6], [4.03, 5.02, 59.82], [6.39, 0.93, 58.11], [1.67, 0.93, 56.0], [4.03, 5.03, 54.23], [6.39, 0.93, 51.01], [1.66, 0.93, 49.24], [4.03, 5.02, 47.14], [6.39, 0.93, 45.42], [1.66, 0.93, 43.64], [4.03, 5.02, 41.87], [6.39, 0.94, 40.16], [1.67, 0.93, 38.07], [4.01, 5.02, 36.3]], "relaxed_positions_A": [[1.77, 1.02, 7.85], [-0.01, 2.05, 9.64], [1.77, 1.02, 11.43], [0.0, 2.05, 14.91], [1.77, 1.02, 16.7], [0.0, 2.05, 18.5], [1.77, 1.02, 22.03], [0.0, 2.05, 23.82], [1.77, 1.02, 25.62], [0.0, 2.04, 29.09], [1.78, 1.03, 30.88], [0.0, 2.03, 32.67], [-0.0, 4.09, 7.85], [-1.78, 5.12, 9.64], [-0.01, 4.09, 11.43], [-1.77, 5.12, 14.91], [0.0, 4.09, 16.7], [-1.77, 5.12, 18.5], [0.0, 4.09, 22.03], [-1.77, 5.12, 23.82], [0.0, 4.09, 25.62], [-1.76, 5.12, 29.09], [0.02, 4.09, 30.89], [-1.75, 5.12, 32.68], [5.31, 1.02, 7.85], [3.54, 2.05, 9.64], [5.31, 1.02, 11.43], [3.55, 2.05, 14.91], [5.32, 1.02, 16.7], [3.55, 2.05, 18.5], [5.32, 1.02, 22.03], [3.55, 2.05, 23.82], [5.32, 1.02, 25.62], [3.55, 2.06, 29.09], [5.32, 1.02, 30.89], [3.55, 2.07, 32.67], [3.54, 4.09, 7.85], [1.77, 5.12, 9.64], [3.54, 4.09, 11.43], [1.77, 5.12, 14.91], [3.55, 4.09, 16.7], [1.77, 5.12, 18.5], [3.55, 4.09, 22.03], [1.77, 5.12, 23.82], [3.55, 4.09, 25.62], [1.78, 5.12, 29.09], [3.56, 4.11, 30.89], [1.78, 5.12, 32.69], [2.85, 2.98, 68.97], [5.22, 2.98, 67.2], [4.03, 0.93, 65.1], [2.85, 2.98, 63.39], [5.21, 2.98, 61.62], [4.03, 0.93, 59.84], [2.85, 2.98, 58.12], [5.22, 2.98, 56.02], [4.03, 0.93, 54.25], [2.85, 2.98, 51.02], [5.21, 2.98, 49.26], [4.03, 0.93, 47.16], [2.85, 2.98, 45.44], [5.21, 2.98, 43.66], [4.03, 0.93, 41.89], [2.85, 2.97, 40.18], [5.21, 2.98, 38.09], [4.05, 0.91, 36.33], [-0.7, 5.03, 68.97], [1.67, 5.03, 67.2], [0.48, 2.98, 65.1], [-0.7, 5.02, 63.39], [1.67, 5.03, 61.62], [0.49, 2.98, 59.84], [-0.7, 5.03, 58.12], [1.67, 5.03, 56.02], [0.49, 2.98, 54.25], [-0.7, 5.02, 51.02], [1.66, 5.02, 49.26], [0.48, 2.98, 47.16], [-0.7, 5.02, 45.44], [1.67, 5.03, 43.66], [0.49, 2.98, 41.89], [-0.7, 5.03, 40.18], [1.67, 5.03, 38.11], [0.5, 3.01, 36.34], [6.4, 0.93, 68.97], [1.67, 0.93, 67.2], [4.03, 5.03, 65.1], [6.39, 0.93, 63.39], [1.67, 0.93, 61.62], [4.03, 5.02, 59.84], [6.4, 0.93, 58.12], [1.67, 0.93, 56.02], [4.03, 5.03, 54.25], [6.39, 0.93, 51.02], [1.66, 0.93, 49.26], [4.03, 5.02, 47.16], [6.39, 0.93, 45.44], [1.67, 0.93, 43.66], [4.03, 5.02, 41.89], [6.4, 0.94, 40.18], [1.67, 0.93, 38.09], [4.01, 5.03, 36.33]], "largest_force_eV_per_A": 0.015}, "run_times": ["structure search with the learned potential PET-MAD and D3 (102 atoms): 92 s on 16 vCPUs (AMD EPYC).", "r²SCAN+rVV10 potentials and edges of a bulk crystal in our DFT code, 2 runs (6 to 9 atoms): 4 to 9 s each on 16 vCPUs (AMD EPYC).", "HSE06 band edges of a bulk crystal in our DFT code, 2 runs (6 to 9 atoms): 17 to 31 s each on 16 vCPUs (AMD EPYC, Intel Xeon).", "r²SCAN+rVV10 relaxation of a slab in our DFT code, 3 runs (48 to 102 atoms): 55 to 417 s each on 16 vCPUs (AMD EPYC).", "r²SCAN+rVV10 single point of a slab in our DFT code, 3 runs (48 to 102 atoms): 49 to 214 s each on 16 vCPUs (AMD EPYC, Intel Xeon)."]}